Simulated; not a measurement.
{"material": "Pm-3m LuPd(100) on C2/m Zn₂V₂O₇(111)", "family": "metals on semiconductors and insulators", "design": {"substrate": "Zn2V2O7", "film": "LuPd", "fit": 1}, "method": "One abrupt interface between two stoichiometric slabs in vacuum, at 0 K, with the film strained to the substrate. The bulk runs that line the slabs up are on that build too, but HSE06's edges are from an earlier one, and keep the places that they have there against the middle of r²SCAN+rVV10's gap. Indices are on the axes of each space group's standard setting. Each crystal was relaxed beforehand in r²SCAN+rVV10 in VASP. The learned potential PET-MAD ranked its faces and endings, and with D3 chose the arrangement, and but for magnetic metals and some other magnets set the film's thinning and inner displacements and each slab's far face, which DFT holds as they are. On earlier builds of our DFT code (PAW, 480 eV, dipole correction), r²SCAN+rVV10 first relaxed up to 6 Å on each side of the interface, and the same atoms of each slab alone, for up to three pairs of endings. The values are those of the pair with the highest work of separation less the cost of its two cuts, which is the potential's less what the bare slabs gain in DFT. Band edges are those of the unstrained bulk crystals in HSE06, plus any spin–orbit shift, lined up by the atoms' potentials in each slab's middle, and followed to the interface along any field there. The spin–orbit shifts of Zn₂V₂O₇ are from r²SCAN in VASP.", "check_against_measurements": {"summary": "The barriers were compared with published measurements on 249 pairs, whatever face was measured and with a pair's two barriers related by its measured gap, and were 0.45 eV off for electrons and 0.53 for holes (root mean square), with the largest misses on wide gaps. Their differences between two substrates under one metal beat predicting none, though for electrons only narrowly without the gaps of over 5 eV, but those between two metals on one substrate didn't: they were 0.44 eV off against 0.38, though 70% of those measured at 0.2 eV or more had the right sign. The works were compared with those of 62 pairs, mostly from liquid drops on ceramics or glass and then raised by 28% (the median by which the solid metals' calculated surface energies exceed their liquids' measured surface tensions), and were 0.76 J/m² too high on average, most of all on nitrides, SiC and diamond, and their differences were worse than predicting none (1.04 against 0.54 J/m²). The dipole is unchecked. Where two metals' barriers were calculated to differ by 0.65 eV or more, the measured difference was typically a third of that, so a ranking of metals is the calculation's, and may not hold in real contacts. The 25 electron barriers that were calculated at 0.6 eV or less, with 1.5 eV or more for holes, were 0.5 eV too low on average. About a fifth of the library was added after this comparison: most of its magnets, ordered alloys and semimetals, every crystal of over 24 atoms, and those with Pr, Nd or a noble gas. Eleven electron barriers with those metals, seven of them Cr's, were then 0.77 eV off, or 0.43 without Cr on BN, which was 2.2 eV too low. Three more were stopped unfinished.", "properties": {"electron barrier": {"bar": "missed, with an error in a change of substrate of 0.63 eV, against a bar of 0.40 and 1.31 for predicting no change", "least_change_taken_as_resolved": "0.65 eV"}, "hole barrier": {"bar": "missed, with an error in a change of substrate of 0.80 eV, against a bar of 0.40 and 1.71 for predicting no change", "least_change_taken_as_resolved": "0.8 eV"}}, "failed": {"a barrier's change between two metals on one substrate": "an error of 0.44 eV, against a bar of 0.40 and 0.38 for predicting no change", "work of separation": "an error in a change of 1.04 J/m², against a bar of 0.45 and 0.54 for predicting no change"}}, "known_limit": "Against measurements of liquid metals on crystals with a gap, this method's works of separation did worse than predicting no change. They are those of ideal, clean faces, and can be many times the measured ones, above all on diamond, SiC and nitrides.", "warnings": ["Nothing tests how far the two crystals would react in time, or whether this interface could be grown. Other faces, endings or oxygen contents can give very different values."], "caution": "Some of these results are doubtful; see the notes after them.", "substrate": {"formula": "Zn2V2O7", "space_group": "C2/m", "lattice_lengths_A": [6.448, 8.465, 4.968], "face": "(111)", "cells_in_the_ending": 1, "outer_planes_before_relaxing": "O, ZnVO at 0.5 Å, O at 0.8 Å, O at 1.1 Å", "on_the_relaxed_bare_face": "each element's outermost atom lies at a depth of 0.0 Å for O, 0.8 Å for Zn and 1.1 Å for V", "hse06_gap_eV": 3.45, "r2scan_rvv10_gap_without_spin_orbit_coupling_eV": 2.27, "spin_orbit_coupling_included": true, "bare_ionisation_energy_eV": 8.28, "bare_electron_affinity_eV": 4.83}, "film": {"formula": "LuPd", "space_group": "Pm-3m", "lattice_lengths_A": [3.395, 3.395, 3.395], "face": "(100)", "cells_in_the_ending": 1, "outer_planes_before_relaxing": "Lu, Pd at 1.7 Å", "on_the_relaxed_bare_face": "each element's outermost atom lies at a depth of 0.0 Å for Lu and 1.5 Å for Pd", "note": "The lattice lengths are the unstrained crystal's, and the bare levels the strained film's.", "bare_work_function_eV": 3.63}, "fit": "7 cells of LuPd(100) on 2 of Zn₂V₂O₇(111), with [012] along [11-2], in 82.6 Å² and 188 atoms; the film is strained by +4.5% and −2.1% in the plane and −1.3% along its normal", "values": {"electron_barrier_eV": 0.38, "hole_barrier_eV": 3.07, "work_of_separation_J_per_m2": 4.24, "shortest_distance_across_A": 2.06, "interface_dipole_eV": -1.57}, "standard_errors": {"electron_barrier_eV": 0.2, "hole_barrier_eV": 0.2, "interface_dipole_eV": 0.2}, "definitions": {"electron_barrier_eV": "The substrate's conduction edge less the Fermi level.", "hole_barrier_eV": "The Fermi level less the substrate's valence edge.", "work_of_separation_J_per_m2": "The energy to part the interface into two relaxed slabs, with the film still strained.", "shortest_distance_across_A": "The shortest distance between an atom of the substrate and one of the film.", "interface_dipole_eV": "How far joining raises the film's levels against the substrate's, from where a common vacuum level puts them.", "standard_errors": "Rough allowances for tied endings, a field in a slab, charge in r²SCAN's bands or a semimetal's gap on the k-mesh. They aren't statistical, and leave out the method's own error."}, "search": ["the learned potential PET-MAD, with D3's dispersion, relaxed 32 placings of 4 pairs of endings, and has a work of separation of 3.95 J/m² for this one", "Zn₂V₂O₇ ends, before relaxing and in one cell of its face, in O, ZnVO at 0.5 Å, O at 0.8 Å, O at 1.1 Å", "LuPd ends, before relaxing and in one cell of its face, in Lu, Pd at 1.7 Å"], "other_endings": ["in the same DFT with Zn₂V₂O₇ ending in O, ZnVO at 1.5 Å, O at 1.7 Å, O at 2.1 Å, which ranks 0.75 J/m² behind: electron barrier 0.36 eV, hole barrier 3.09 eV, dipole −2.11 eV and work of separation 3.49 J/m², with a bare ionisation energy of 8.84 eV for Zn₂V₂O₇ and Lu–O nearest across (its joined cell's furthest atom, of O, moved 1.38 Å; less sure, for charge in r²SCAN's own bands, a rearranged joined cell and an unsettled relaxation)"], "bonding": "shortest distance across 2.06 Å (Lu–O, the film's atom first); contacts within 1.17 times their covalent radii and 0.7 Å of both atoms' shortest: Lu–O 29.1 per nm² at 2.06–2.33 Å", "structure": {"cell_A": [[-0.684, 7.763, 0.0], [-10.641, 0.0, 0.0], [0.0, 0.0, 44.8]], "symbols": "O O Zn V O O O V Zn O O O O Zn V O O O V Zn O O O O Zn V O O O V Zn O O O O Zn V O O O V Zn O O O O Zn V O O O V Zn O O O O Zn V O O O V Zn O O O O Zn V O O O V Zn O O O O Zn V O O O V Zn O O O O Zn V O O O V Zn O O O O Zn V O O O V Zn O O O O Zn V O O O V Zn O O O O Zn V O O O V Zn O O Pd Lu Pd Lu Pd Lu Pd Lu Pd Lu Pd Lu Pd Lu Pd Lu Pd Lu Pd Lu Pd Lu Pd Lu Pd Lu Pd Lu Pd Lu Pd Lu Pd Lu Pd Lu Pd Lu Pd Lu Pd Lu Pd Lu Pd Lu Pd Lu Pd Lu Pd Lu Pd Lu Pd Lu", "substrate_atoms": 132, "positions_from_the_learned_potential_A": [[-4.73, 5.95, 6.96], [-3.06, 1.52, 7.52], [-4.88, 7.74, 7.75], [-5.26, 4.72, 8.01], [-0.95, 5.54, 9.03], [-0.86, 3.29, 7.5], [-0.61, 0.61, 8.23], [-1.66, 1.91, 8.36], [-2.79, 5.83, 9.2], [-3.9, 4.2, 8.93], [-3.88, 7.36, 9.49], [-1.99, 2.22, 10.06], [-2.62, 5.2, 11.05], [-3.61, 3.33, 10.8], [-3.7, 0.02, 11.1], [-4.56, 1.49, 11.15], [-5.55, 6.61, 11.53], [-5.39, 3.88, 11.66], [-1.16, 5.14, 11.91], [-1.07, 1.88, 11.96], [-2.42, 0.0, 12.22], [-2.42, 3.3, 12.59], [-1.51, 5.58, 13.54], [-0.83, 1.11, 13.91], [-2.86, 7.06, 14.06], [-2.9, 3.78, 14.21], [-3.96, 5.1, 14.33], [-3.92, 2.43, 14.66], [-4.56, 7.52, 14.99], [-4.94, 1.08, 15.11], [-5.66, 5.56, 15.25], [-1.69, 3.75, 15.4], [-1.69, 7.04, 15.78], [-5.42, 1.56, 16.72], [-5.42, 4.85, 17.1], [-1.45, 3.04, 17.25], [-2.17, 7.52, 17.39], [-2.55, 1.08, 17.51], [-3.19, 6.17, 17.84], [-3.15, 3.5, 18.17], [-4.21, 4.82, 18.29], [-4.25, 1.54, 18.44], [-0.96, 7.49, 18.59], [-0.28, 3.02, 18.96], [-4.69, 5.3, 19.91], [-3.85, 0.62, 20.2], [-11.22, 6.88, 20.4], [-0.77, 3.78, 20.44], [-1.82, 5.12, 20.36], [-1.9, 2.49, 21.04], [-2.18, 7.49, 21.56], [-2.66, 0.97, 21.31], [-3.37, 5.74, 21.33], [-5.54, 3.32, 22.16], [-4.6, 6.34, 22.74], [-3.47, 1.25, 22.9], [-2.74, 4.67, 23.02], [-3.88, 3.08, 23.14], [-3.96, 5.7, 24.31], [-10.63, 1.02, 24.33], [-10.97, 6.12, 24.59], [-10.38, 3.69, 24.76], [-1.48, 4.57, 24.31], [-1.88, 0.97, 23.97], [-3.24, 7.32, 25.1], [-2.05, 2.73, 24.9], [-10.05, 5.95, 6.96], [-8.38, 1.52, 7.52], [-10.2, 7.74, 7.75], [-10.58, 4.72, 8.01], [-6.27, 5.54, 9.03], [-6.18, 3.29, 7.5], [-5.93, 0.61, 8.23], [-6.98, 1.91, 8.36], [-8.11, 5.83, 9.2], [-9.22, 4.2, 8.93], [-9.2, 7.36, 9.49], [-7.32, 2.22, 10.06], [-7.95, 5.2, 11.05], [-8.93, 3.33, 10.8], [-9.02, 0.02, 11.1], [-9.88, 1.49, 11.15], [-10.87, 6.61, 11.53], [-10.71, 3.88, 11.66], [-6.49, 5.14, 11.91], [-6.39, 1.88, 11.96], [-7.74, 0.0, 12.22], [-7.74, 3.3, 12.59], [-6.83, 5.58, 13.54], [-6.15, 1.11, 13.91], [-8.18, 7.06, 14.06], [-8.22, 3.78, 14.21], [-9.28, 5.1, 14.33], [-9.24, 2.43, 14.66], [-9.88, 7.52, 14.99], [-10.26, 1.08, 15.11], [-10.98, 5.56, 15.25], [-7.01, 3.75, 15.4], [-7.01, 7.04, 15.78], [-10.74, 1.56, 16.72], [-10.74, 4.85, 17.1], [-6.77, 3.04, 17.25], [-7.49, 7.52, 17.39], [-7.87, 1.08, 17.51], [-8.51, 6.17, 17.84], [-8.47, 3.5, 18.17], [-9.53, 4.82, 18.29], [-9.57, 1.54, 18.44], [-6.28, 7.49, 18.59], [-5.6, 3.02, 18.96], [-10.01, 5.3, 19.91], [-9.35, 0.74, 20.41], [-6.15, 6.67, 20.31], [-6.31, 3.44, 20.51], [-7.22, 4.93, 20.53], [-7.39, 2.23, 20.8], [-7.16, 7.58, 21.76], [-8.1, 0.61, 21.64], [-8.78, 5.04, 21.66], [-10.33, 3.75, 21.85], [-9.71, 6.7, 22.22], [-8.22, 1.64, 23.24], [-7.86, 4.47, 23.41], [-9.88, 2.62, 23.23], [-9.91, 7.67, 23.72], [-5.75, 6.46, 25.11], [-4.78, 3.99, 24.8], [-5.84, 1.49, 24.53], [-6.67, 3.1, 23.76], [-6.05, 7.65, 23.38], [-8.63, 7.29, 24.9], [-7.54, 3.32, 25.64], [-9.63, 0.12, 37.84], [-9.36, 5.67, 36.45], [-9.63, 0.13, 34.71], [-9.36, 5.67, 33.05], [-9.63, 0.13, 31.38], [-9.36, 5.7, 29.46], [-9.66, 0.32, 28.06], [-8.97, 5.15, 25.18], [-2.13, 1.23, 37.84], [-1.86, 6.77, 36.45], [-2.13, 1.23, 34.71], [-1.85, 6.78, 33.05], [-2.12, 1.24, 31.38], [-1.81, 6.78, 29.71], [-2.12, 1.26, 28.2], [-1.6, 6.58, 26.3], [-0.9, 4.56, 37.84], [-10.59, 2.34, 36.45], [-0.9, 4.56, 34.71], [-10.58, 2.35, 33.05], [-0.9, 4.56, 31.38], [-10.6, 2.36, 29.75], [-0.97, 4.44, 28.09], [-0.21, 2.27, 26.24], [-5.27, 2.34, 37.84], [-4.31, 0.12, 36.45], [-5.26, 2.34, 34.71], [-4.31, 0.13, 33.05], [-5.26, 2.35, 31.38], [-4.3, 0.12, 29.78], [-5.24, 2.27, 28.17], [-4.16, 0.1, 26.41], [-4.04, 5.66, 37.84], [-3.08, 3.45, 36.45], [-4.04, 5.67, 34.71], [-3.08, 3.45, 33.05], [-4.04, 5.67, 31.38], [-3.1, 3.46, 29.78], [-3.98, 5.72, 28.18], [-3.24, 3.51, 26.44], [-8.41, 3.45, 37.84], [-7.45, 1.23, 36.45], [-8.4, 3.45, 34.71], [-7.44, 1.24, 33.05], [-8.4, 3.45, 31.38], [-7.46, 1.25, 29.68], [-8.62, 3.37, 28.09], [-7.31, 1.22, 26.1], [-7.18, 6.77, 37.84], [-6.22, 4.56, 36.45], [-7.18, 6.78, 34.71], [-6.22, 4.56, 33.05], [-7.17, 6.78, 31.38], [-6.25, 4.55, 29.73], [-7.09, 6.87, 28.18], [-6.12, 4.74, 26.4]], "relaxed_positions_A": [[-4.73, 5.95, 6.96], [-3.06, 1.52, 7.52], [-4.88, 7.74, 7.75], [-5.26, 4.72, 8.01], [-0.95, 5.54, 9.03], [-0.86, 3.29, 7.5], [-0.61, 0.61, 8.23], [-1.66, 1.91, 8.36], [-2.79, 5.83, 9.2], [-3.9, 4.2, 8.93], [-3.88, 7.36, 9.49], [-1.99, 2.22, 10.06], [-2.62, 5.2, 11.05], [-3.61, 3.33, 10.8], [-3.7, 0.02, 11.1], [-4.56, 1.49, 11.15], [-5.55, 6.61, 11.53], [-5.39, 3.88, 11.66], [-1.16, 5.14, 11.91], [-1.07, 1.88, 11.96], [-2.42, 0.0, 12.22], [-2.42, 3.3, 12.59], [-1.51, 5.58, 13.54], [-0.83, 1.11, 13.91], [-2.86, 7.06, 14.06], [-2.9, 3.78, 14.21], [-3.96, 5.1, 14.33], [-3.92, 2.43, 14.66], [-4.56, 7.52, 14.99], [-4.94, 1.08, 15.11], [-5.66, 5.56, 15.25], [-1.69, 3.75, 15.4], [-1.69, 7.04, 15.78], [-5.42, 1.56, 16.72], [-5.42, 4.85, 17.1], [-1.45, 3.04, 17.25], [-2.17, 7.52, 17.39], [-2.55, 1.08, 17.51], [-3.19, 6.17, 17.84], [-3.15, 3.5, 18.17], [-4.21, 4.82, 18.29], [-4.25, 1.54, 18.44], [-0.96, 7.49, 18.59], [-0.28, 3.02, 18.96], [-4.69, 5.3, 19.91], [-4.08, 0.72, 20.35], [-11.22, 6.99, 20.43], [-0.84, 3.81, 20.4], [-1.81, 5.21, 20.33], [-2.09, 2.58, 20.81], [-2.29, 7.58, 21.38], [-2.75, 1.1, 21.33], [-3.34, 5.68, 21.39], [-5.31, 3.5, 22.32], [-4.6, 6.3, 22.78], [-3.1, 1.36, 23.0], [-2.48, 4.87, 23.14], [-4.39, 2.52, 23.79], [-3.8, 5.66, 24.28], [-9.57, 0.65, 25.66], [-10.75, 5.97, 24.54], [-10.06, 3.51, 24.55], [-1.16, 4.43, 24.27], [-1.3, 0.62, 23.61], [-2.99, 7.21, 24.98], [-1.73, 2.84, 25.05], [-10.05, 5.95, 6.96], [-8.38, 1.52, 7.52], [-10.2, 7.74, 7.75], [-10.58, 4.72, 8.01], [-6.27, 5.54, 9.03], [-6.18, 3.29, 7.5], [-5.93, 0.61, 8.23], [-6.98, 1.91, 8.36], [-8.11, 5.83, 9.2], [-9.22, 4.2, 8.93], [-9.2, 7.36, 9.49], [-7.32, 2.22, 10.06], [-7.95, 5.2, 11.05], [-8.93, 3.33, 10.8], [-9.02, 0.02, 11.1], [-9.88, 1.49, 11.15], [-10.87, 6.61, 11.53], [-10.71, 3.88, 11.66], [-6.49, 5.14, 11.91], [-6.39, 1.88, 11.96], [-7.74, 0.0, 12.22], [-7.74, 3.3, 12.59], [-6.83, 5.58, 13.54], [-6.15, 1.11, 13.91], [-8.18, 7.06, 14.06], [-8.22, 3.78, 14.21], [-9.28, 5.1, 14.33], [-9.24, 2.43, 14.66], [-9.88, 7.52, 14.99], [-10.26, 1.08, 15.11], [-10.98, 5.56, 15.25], [-7.01, 3.75, 15.4], [-7.01, 7.04, 15.78], [-10.74, 1.56, 16.72], [-10.74, 4.85, 17.1], [-6.77, 3.04, 17.25], [-7.49, 7.52, 17.39], [-7.87, 1.08, 17.51], [-8.51, 6.17, 17.84], [-8.47, 3.5, 18.17], [-9.53, 4.82, 18.29], [-9.57, 1.54, 18.44], [-6.28, 7.49, 18.59], [-5.6, 3.02, 18.96], [-10.01, 5.3, 19.91], [-9.25, 0.81, 20.29], [-6.08, 6.87, 20.39], [-6.15, 3.74, 20.6], [-7.14, 5.1, 20.46], [-7.44, 2.51, 21.17], [-7.26, 7.58, 21.79], [-8.16, 0.67, 21.69], [-8.91, 5.2, 21.48], [-10.46, 3.71, 21.84], [-9.87, 6.81, 22.11], [-8.06, 1.64, 23.41], [-7.96, 4.71, 23.04], [-10.21, 2.21, 22.98], [-9.95, 7.71, 23.69], [-5.53, 6.19, 25.15], [-4.24, 3.99, 25.06], [-5.32, 1.09, 24.76], [-7.07, 3.23, 22.85], [-6.41, 7.14, 23.53], [-8.27, 7.11, 24.54], [-7.09, 3.44, 25.02], [-9.41, 0.24, 37.77], [-9.14, 5.79, 36.39], [-9.41, 0.25, 34.65], [-9.14, 5.8, 32.99], [-9.41, 0.25, 31.32], [-9.12, 5.81, 29.5], [-9.38, 0.33, 28.2], [-8.74, 5.06, 25.0], [-1.91, 1.35, 37.77], [-1.64, 6.9, 36.39], [-1.91, 1.36, 34.65], [-1.63, 6.91, 32.99], [-1.91, 1.36, 31.32], [-1.6, 6.9, 29.65], [-1.95, 1.28, 28.16], [-1.2, 6.8, 26.15], [-0.68, 4.68, 37.77], [-10.37, 2.46, 36.39], [-0.68, 4.69, 34.65], [-10.36, 2.47, 32.99], [-0.68, 4.69, 31.32], [-10.38, 2.48, 29.67], [-0.66, 4.66, 28.11], [0.07, 2.38, 26.24], [-5.05, 2.46, 37.77], [-4.09, 0.24, 36.39], [-5.05, 2.47, 34.65], [-4.09, 0.25, 32.99], [-5.04, 2.47, 31.32], [-4.11, 0.22, 29.66], [-4.98, 2.39, 28.16], [-4.06, 0.11, 26.17], [-3.82, 5.79, 37.77], [-2.86, 3.57, 36.39], [-3.82, 5.8, 34.65], [-2.86, 3.58, 32.99], [-3.82, 5.8, 31.32], [-2.87, 3.57, 29.76], [-3.75, 5.81, 28.2], [-2.83, 3.62, 26.61], [-8.19, 3.57, 37.77], [-7.23, 1.35, 36.39], [-8.18, 3.58, 34.65], [-7.23, 1.36, 32.99], [-8.18, 3.58, 31.32], [-7.23, 1.41, 29.54], [-8.36, 3.6, 27.99], [-7.34, 1.29, 25.55], [-6.96, 6.9, 37.77], [-6.0, 4.68, 36.39], [-6.96, 6.9, 34.65], [-6.0, 4.69, 32.99], [-6.95, 6.91, 31.32], [-6.01, 4.69, 29.66], [-6.89, 6.95, 28.11], [-5.9, 4.51, 26.36]], "largest_force_eV_per_A": 0.577}, "notes_on_the_results": {"warnings": ["The Fermi level has reached r²SCAN's own conduction band, whose carriers hold it back, so the barriers are less sure. The edges are read just behind the relaxed atoms.", "The joined cell has rearranged, moving an atom of O in Zn₂V₂O₇ by 3.0 Å and an atom of Lu in LuPd by 1.5 Å, and another search could end elsewhere.", "The crystals have begun to react or mix, and the values include that. These atoms have lost at least half of their shortest bonds to their own crystal, and are bonded to the other: 1 Zn of Zn₂V₂O₇ (from O to Lu), 2 O of Zn₂V₂O₇ (from V to Lu) and 1 O of Zn₂V₂O₇ (from Zn to Lu).", "Alone, the slab of Zn₂V₂O₇ has rearranged, moving an atom of O by 1.3 Å. Its bare levels are that slab's, and the work is measured against it.", "In the joined cell, through much of the slab of Zn₂V₂O₇, some distances between neighbours have changed by about 0.5 Å beyond any strain, so it may no longer have the structure that is named.", "Relaxation hadn't settled in the joined cell (0.58 eV/Å).", "The 4f electrons of Lu are held in the core, as for a trivalent atom. The earlier builds, which ran the first relaxations and any first HSE06 run, had pslibrary's PAW files with an added f projector that was set by agreement with VASP."]}, "run_times": ["structure search with the learned potential PET-MAD and D3 (188 atoms): 722 s on 16 vCPUs (AMD EPYC).", "r²SCAN+rVV10 potentials and edges of a bulk crystal in our DFT code (11 atoms): 6 s on 16 vCPUs (AMD EPYC).", "HSE06 band edges of a bulk crystal in our DFT code (11 atoms): 8 s on 16 vCPUs (AMD EPYC).", "r²SCAN+rVV10 relaxation of a slab in our DFT code, 7 runs (56 to 188 atoms): 149 to 12,960 s each on 16 vCPUs (AMD EPYC, Intel Xeon).", "r²SCAN+rVV10 single point of a slab in our DFT code, 2 runs (188 atoms): 1,744 to 2,968 s each on 60 vCPUs (Intel Xeon).", "r²SCAN+rVV10 relaxation of a slab in our DFT code, 2 runs (132 atoms): 76 to 141 s each on 16 vCPUs (AMD EPYC).", "r²SCAN+rVV10 single point of a slab in our DFT code, 2 runs (132 atoms): 141 to 145 s each on 16 vCPUs (AMD EPYC).", "r²SCAN+rVV10 single point of a slab in our DFT code (56 atoms): 361 s on 16 vCPUs (Intel Xeon).", "r²SCAN+rVV10 single point of a slab in our DFT code, 2 runs (188 atoms): 604 to 839 s each on 32 vCPUs (Intel Xeon).", "r²SCAN+rVV10 single point of a slab in our DFT code, 2 runs (132 atoms): 144 to 248 s each on 16 vCPUs (Intel Xeon).", "r²SCAN+rVV10 single point of a slab in our DFT code (56 atoms): 135 s on 8 vCPUs (AMD EPYC).", "potentials and band edges of a bulk crystal in our DFT code, in r²SCAN+rVV10 (11 atoms): 8 s on 16 vCPUs (Intel Xeon).", "HSE06 band edges of Zn₂V₂O₇, at listed points and over the zone, in our DFT code (11 atoms): 15 s on 16 vCPUs (AMD EPYC)."]}